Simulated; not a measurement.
{"material": "F-43m InSb(110) on P-4m2 AlInAs₂(112) [zincblende (110)]", "family": "junctions of semiconductors and insulators", "design": {"substrate": "AlInAs2", "film": "InSb", "fit": 1}, "method": "One abrupt interface between two stoichiometric slabs in vacuum, at 0 K, with the film strained to the substrate. Indices are on the axes of each space group's standard setting. Each crystal was relaxed beforehand in r²SCAN+rVV10 in VASP. The learned potential PET-MAD ranked its faces and endings, and with D3 chose the arrangement, and but for magnetic metals and some other magnets set the film's thinning and inner displacements and each slab's far face, which DFT holds as they are. r²SCAN+rVV10 in our DFT code (PAW, 480 eV, dipole correction) relaxed up to 6 Å on each side of the interface, and the same atoms of each slab alone, for up to three pairs of endings. The values are those of the pair with the highest work of separation less the cost of its two cuts, which is the potential's less what the bare slabs gain in DFT. Band edges are those of the unstrained bulk crystals in HSE06, plus any spin–orbit shift from r²SCAN in VASP, lined up by the atoms' potentials in each slab's middle, and followed to the interface along any field there.", "check_against_measurements": {"summary": "The valence offsets were compared with published measurements on 103 pairs, whatever face was measured, and the conduction offsets on 40, many of them derived from measured gaps. They were 0.91 and 0.93 eV off (root mean square). Half of the valence offsets were within 0.38 eV, but 19 missed by over 1 eV, and the worst by 3.9 eV. Sorted afterwards, those with a face that is said to be made neutral by a partly filled plane, or with a warning of a field, did no better than predicting no change, and those with a gap of over 6 eV were about 1.2 eV off. The work and the dipole are unchecked. About a fifth of the library was added after this comparison: most of its magnets, ordered alloys and semimetals, every crystal of over 24 atoms, and those with Pr, Nd or a noble gas.", "properties": {"valence offset": {"bar": "missed, with a mean error in a change of 0.92 eV, against a bar of 0.35 and 1.76 for predicting no change", "least_change_taken_as_resolved": "0.95 eV"}, "conduction offset": {"bar": "missed, with a mean error in a change of 0.70 eV, against a bar of 0.35 and 1.42 for predicting no change", "least_change_taken_as_resolved": "0.95 eV"}}}, "known_limit": "Our DFT code often warns that a k-mesh, which is shifted off Γ, lacks the crystal's symmetry. For 107 bulk crystals with that warning, the HSE06 gaps were within 0.1 eV of VASP's. Its effect on the slabs is untested.", "warnings": ["AlInAs₂ is a small ordered cell, which stands for a crystal whose mixed atoms are usually disordered. Its gap and band edges may differ from a random one's by a few tenths of an eV.", "Nothing tests how far the two crystals would react in time, or whether this interface could be grown. Other faces, endings or oxygen contents can give very different values."], "caution": "Some of these results are doubtful; see the notes after them.", "substrate": {"formula": "AlInAs2", "space_group": "P-4m2", "lattice_lengths_A": [4.14, 4.14, 5.898], "face": "(112)", "cells_in_the_ending": 1, "outer_planes_before_relaxing": "AlInAs₂, AlInAs₂ at 2.2 Å", "on_the_relaxed_bare_face": "each element's outermost atom lies at a depth of 0.0 Å for As, 0.7 Å for In and 0.8 Å for Al", "hse06_gap_eV": 1.4, "r2scan_rvv10_gap_without_spin_orbit_coupling_eV": 1.22, "spin_orbit_coupling_included": true, "bare_ionisation_energy_eV": 5.35, "bare_electron_affinity_eV": 3.95}, "film": {"formula": "InSb", "space_group": "F-43m", "lattice_lengths_A": [6.528, 6.528, 6.528], "face": "(110)", "cells_in_the_ending": 1, "outer_planes_before_relaxing": "InSb, InSb at 2.3 Å", "on_the_relaxed_bare_face": "each element's outermost atom lies at a depth of 0.0 Å for Sb and 0.8 Å for In", "note": "The lattice lengths are the unstrained crystal's, and the bare levels the strained film's.", "hse06_gap_eV": 0.09, "r2scan_rvv10_gap_without_spin_orbit_coupling_eV": 0.09, "spin_orbit_coupling_included": true, "bare_ionisation_energy_eV": 4.7, "bare_electron_affinity_eV": 4.61}, "fit": "3 cells of InSb(110) on 2 of AlInAs₂(112), with [1-1-2] along [11-1], in 97.3 Å² and 148 atoms; the film is strained by +4.0% and +3.6% in the plane and −2.4% along its normal", "values": {"valence_offset_eV": 0.42, "conduction_offset_eV": -0.89, "work_of_separation_J_per_m2": 0.66, "shortest_distance_across_A": 2.66, "interface_dipole_eV": -0.23, "alignment": "straddling (type I), with the lower conduction edge in InSb and the higher valence edge in InSb"}, "standard_errors": {}, "definitions": {"valence_offset_eV": "The film's valence edge less the substrate's.", "conduction_offset_eV": "The film's conduction edge less the substrate's.", "work_of_separation_J_per_m2": "The energy to part the interface into two relaxed slabs, with the film still strained.", "shortest_distance_across_A": "The shortest distance between an atom of the substrate and one of the film.", "interface_dipole_eV": "How far joining raises the film's levels against the substrate's, from where a common vacuum level puts them."}, "search": ["the learned potential PET-MAD, with D3's dispersion, relaxed 32 placings, and has a work of separation of 0.65 J/m² for this one", "AlInAs₂ ends, before relaxing and in one cell of its face, in AlInAs₂, AlInAs₂ at 2.2 Å", "InSb ends, before relaxing and in one cell of its face, in InSb, InSb at 2.3 Å", "AlInAs₂'s indices are on its ordered cell's axes, and its (112) is the (110) face of its parent zincblende"], "other_endings": [], "bonding": "shortest distance across 2.66 Å (Sb–As, the film's atom first); contacts within 1.17 times their covalent radii and 0.7 Å of both atoms' shortest: Sb–As 1.0 per nm² at 2.66 Å, In–As 2.1 per nm² at 2.67–2.95 Å, In–Al 1.0 per nm² at 2.70 Å, Sb–Al 1.0 per nm² at 2.74 Å, Sb–In 1.0 per nm² at 2.85 Å, In–In 1.0 per nm² at 3.08 Å", "structure": {"cell_A": [[0.0, 8.311, 0.0], [-11.709, 0.0, 0.0], [0.0, 0.0, 57.6]], "symbols": "As In Al As As In Al As As In Al As As In Al As As In Al As As In Al As As In Al As As In Al As As In Al As As In Al As As In Al As As In Al As As In Al As As In Al As As In Al As As In Al As As In Al As As In Al As As In Al As As In Al As As In Al As As In Al As In Sb In Sb In Sb In Sb In Sb In Sb In Sb In Sb In Sb In Sb In Sb In Sb In Sb In Sb In Sb In Sb In Sb In Sb In Sb In Sb In Sb In Sb In Sb In Sb In Sb In Sb In Sb In Sb In Sb In Sb", "substrate_atoms": 88, "positions_from_the_learned_potential_A": [[-1.55, 1.82, 6.91], [-6.28, 4.05, 7.67], [-0.43, 8.14, 7.72], [-1.75, 6.2, 7.09], [-4.4, 8.08, 9.24], [-2.91, 1.93, 9.19], [-2.93, 6.1, 9.24], [-4.37, 4.1, 9.43], [-1.48, 6.02, 11.28], [-5.88, 8.2, 11.41], [-5.87, 4.03, 11.41], [-1.5, 2.05, 11.44], [-4.39, 3.96, 13.37], [-2.93, 6.12, 13.46], [-2.93, 1.97, 13.46], [-4.39, 8.29, 13.55], [-1.46, 1.9, 15.45], [-0.0, 4.06, 15.54], [-5.85, 8.22, 15.54], [-1.46, 6.23, 15.63], [-4.39, 8.14, 17.53], [-2.93, 2.0, 17.61], [-2.93, 6.16, 17.61], [-4.39, 4.17, 17.7], [-1.46, 6.08, 19.6], [-5.85, 8.25, 19.69], [-0.0, 4.09, 19.69], [-1.46, 2.11, 19.78], [-4.39, 4.02, 21.68], [-2.93, 6.19, 21.77], [-2.93, 2.03, 21.77], [-4.39, 0.04, 21.86], [-1.59, 1.95, 23.83], [-5.81, 4.12, 23.89], [-5.83, 8.28, 23.81], [-1.44, 6.28, 23.94], [-4.33, 8.15, 25.8], [-3.03, 2.09, 26.09], [-2.83, 6.18, 25.98], [-4.42, 4.31, 26.15], [-1.37, 6.08, 28.0], [-6.3, 8.1, 27.45], [-6.14, 4.43, 27.97], [-1.28, 2.12, 28.04], [-7.4, 1.82, 6.91], [-0.42, 4.05, 7.67], [-6.29, 8.14, 7.72], [-7.6, 6.2, 7.09], [-10.25, 8.08, 9.24], [-8.76, 1.93, 9.19], [-8.78, 6.1, 9.24], [-10.23, 4.1, 9.43], [-7.33, 6.02, 11.28], [-0.02, 8.2, 11.41], [-0.01, 4.03, 11.41], [-7.36, 2.05, 11.44], [-10.25, 3.96, 13.37], [-8.78, 6.12, 13.46], [-8.78, 1.97, 13.46], [-10.25, 8.29, 13.55], [-7.32, 1.9, 15.45], [-5.85, 4.06, 15.54], [0.0, 8.22, 15.54], [-7.32, 6.23, 15.63], [-10.25, 8.14, 17.53], [-8.78, 2.0, 17.61], [-8.78, 6.16, 17.61], [-10.25, 4.17, 17.7], [-7.32, 6.08, 19.6], [0.0, 8.25, 19.69], [-5.85, 4.09, 19.69], [-7.32, 2.11, 19.78], [-10.25, 4.02, 21.68], [-8.78, 6.19, 21.77], [-8.78, 2.03, 21.77], [-10.25, 0.04, 21.86], [-7.3, 1.95, 23.79], [-0.06, 4.05, 23.8], [-0.06, 0.01, 23.82], [-7.27, 6.29, 23.88], [-10.29, 8.24, 25.77], [-8.7, 2.02, 26.03], [-8.89, 6.23, 25.71], [-10.19, 4.17, 25.85], [-7.92, 6.11, 27.88], [-11.49, 8.19, 28.11], [-11.54, 4.13, 27.85], [-7.21, 2.17, 28.28], [-3.04, 1.2, 49.9], [-5.76, 1.51, 50.69], [-2.76, 5.78, 48.29], [-1.75, 3.07, 48.23], [-2.78, 1.59, 45.99], [-5.67, 1.64, 45.99], [-2.78, 5.75, 43.74], [-1.77, 3.02, 43.74], [-2.78, 1.59, 41.49], [-5.67, 1.64, 41.49], [-2.78, 5.75, 39.24], [-1.77, 3.02, 39.24], [-2.78, 1.59, 36.98], [-5.67, 1.64, 36.98], [-2.78, 5.75, 34.73], [-1.77, 3.02, 34.73], [-2.86, 1.44, 32.56], [-5.72, 1.69, 32.49], [-2.62, 5.56, 30.29], [-1.58, 2.93, 30.55], [-10.85, 6.74, 49.9], [-1.86, 7.05, 50.69], [-10.57, 3.0, 48.29], [-9.55, 0.3, 48.23], [-10.58, 7.13, 45.99], [-1.77, 7.18, 45.99], [-10.58, 2.98, 43.74], [-9.58, 0.25, 43.74], [-10.58, 7.13, 41.49], [-1.77, 7.18, 41.49], [-10.58, 2.98, 39.24], [-9.58, 0.25, 39.24], [-10.58, 7.13, 36.98], [-1.77, 7.18, 36.98], [-10.58, 2.98, 34.73], [-9.58, 0.25, 34.73], [-10.63, 7.11, 32.56], [-1.76, 7.11, 32.5], [-10.35, 3.31, 30.15], [-9.88, 0.42, 30.4], [-6.95, 3.97, 49.9], [-9.67, 4.28, 50.69], [-6.66, 0.23, 48.29], [-5.65, 5.84, 48.23], [-6.68, 4.36, 45.99], [-9.58, 4.41, 45.99], [-6.68, 0.21, 43.74], [-5.67, 5.79, 43.74], [-6.68, 4.36, 41.49], [-9.58, 4.41, 41.49], [-6.68, 0.21, 39.24], [-5.67, 5.79, 39.24], [-6.68, 4.36, 36.98], [-9.58, 4.41, 36.98], [-6.68, 0.21, 34.73], [-5.67, 5.79, 34.73], [-6.6, 4.46, 32.42], [-9.46, 4.49, 32.55], [-7.05, 0.23, 30.44], [-5.43, 5.85, 30.19]], "relaxed_positions_A": [[-1.55, 1.82, 6.91], [-6.28, 4.05, 7.67], [-0.43, 8.14, 7.72], [-1.75, 6.2, 7.09], [-4.4, 8.08, 9.24], [-2.91, 1.93, 9.19], [-2.93, 6.1, 9.24], [-4.37, 4.1, 9.43], [-1.48, 6.02, 11.28], [-5.88, 8.2, 11.41], [-5.87, 4.03, 11.41], [-1.5, 2.05, 11.44], [-4.39, 3.96, 13.37], [-2.93, 6.12, 13.46], [-2.93, 1.97, 13.46], [-4.39, 8.29, 13.55], [-1.46, 1.9, 15.45], [0.0, 4.06, 15.54], [-5.85, 8.22, 15.54], [-1.46, 6.23, 15.63], [-4.39, 8.14, 17.53], [-2.93, 2.0, 17.61], [-2.93, 6.16, 17.61], [-4.39, 4.17, 17.7], [-1.46, 6.08, 19.6], [-5.85, 8.25, 19.69], [0.0, 4.09, 19.69], [-1.46, 2.11, 19.78], [-4.39, 4.02, 21.68], [-2.93, 6.19, 21.77], [-2.93, 2.03, 21.77], [-4.39, 0.04, 21.86], [-1.59, 1.94, 23.84], [-5.82, 4.11, 23.89], [-5.83, 8.29, 23.82], [-1.44, 6.28, 23.94], [-4.34, 8.15, 25.81], [-3.04, 2.1, 26.09], [-2.83, 6.18, 25.98], [-4.42, 4.32, 26.13], [-1.37, 6.08, 28.0], [-6.32, 8.11, 27.45], [-6.14, 4.44, 27.96], [-1.28, 2.11, 28.06], [-7.4, 1.82, 6.91], [-0.42, 4.05, 7.67], [-6.29, 8.14, 7.72], [-7.6, 6.2, 7.09], [-10.25, 8.08, 9.24], [-8.76, 1.93, 9.19], [-8.78, 6.1, 9.24], [-10.23, 4.1, 9.43], [-7.33, 6.02, 11.28], [-0.02, 8.2, 11.41], [-0.01, 4.03, 11.41], [-7.36, 2.05, 11.44], [-10.25, 3.96, 13.37], [-8.78, 6.12, 13.46], [-8.78, 1.97, 13.46], [-10.25, 8.29, 13.55], [-7.32, 1.9, 15.45], [-5.85, 4.06, 15.54], [0.0, 8.22, 15.54], [-7.32, 6.23, 15.63], [-10.25, 8.14, 17.53], [-8.78, 2.0, 17.61], [-8.78, 6.16, 17.61], [-10.25, 4.17, 17.7], [-7.32, 6.08, 19.6], [0.0, 8.25, 19.69], [-5.85, 4.09, 19.69], [-7.32, 2.11, 19.78], [-10.25, 4.02, 21.68], [-8.78, 6.19, 21.77], [-8.78, 2.03, 21.77], [-10.25, 0.04, 21.86], [-7.3, 1.95, 23.79], [-0.07, 4.05, 23.79], [-0.05, 0.02, 23.83], [-7.27, 6.3, 23.88], [-10.29, 8.24, 25.78], [-8.7, 2.02, 26.04], [-8.88, 6.23, 25.73], [-10.19, 4.17, 25.83], [-7.94, 6.12, 27.91], [-11.48, 8.18, 28.12], [-11.53, 4.12, 27.86], [-7.24, 2.2, 28.3], [-3.03, 1.19, 49.93], [-5.75, 1.49, 50.72], [-2.75, 5.76, 48.32], [-1.73, 3.05, 48.26], [-2.76, 1.57, 46.02], [-5.66, 1.62, 46.03], [-2.76, 5.73, 43.77], [-1.75, 3.01, 43.77], [-2.76, 1.57, 41.52], [-5.66, 1.62, 41.52], [-2.76, 5.73, 39.27], [-1.75, 3.01, 39.27], [-2.76, 1.57, 37.01], [-5.66, 1.62, 37.01], [-2.76, 5.73, 34.76], [-1.75, 3.01, 34.76], [-2.86, 1.42, 32.59], [-5.73, 1.65, 32.5], [-2.62, 5.57, 30.31], [-1.59, 2.92, 30.57], [-10.83, 6.73, 49.93], [-1.85, 7.03, 50.72], [-10.55, 2.99, 48.32], [-9.54, 0.28, 48.26], [-10.57, 7.11, 46.02], [-1.75, 7.16, 46.03], [-10.57, 2.96, 43.77], [-9.56, 0.24, 43.77], [-10.57, 7.11, 41.52], [-1.75, 7.16, 41.52], [-10.57, 2.96, 39.27], [-9.56, 0.24, 39.27], [-10.57, 7.11, 37.01], [-1.75, 7.16, 37.01], [-10.57, 2.96, 34.76], [-9.56, 0.24, 34.76], [-10.61, 7.11, 32.57], [-1.74, 7.1, 32.53], [-10.33, 3.34, 30.15], [-9.87, 0.43, 30.4], [-6.93, 3.96, 49.93], [-9.65, 4.26, 50.72], [-6.65, 0.22, 48.32], [-5.63, 5.82, 48.26], [-6.66, 4.34, 46.02], [-9.56, 4.39, 46.03], [-6.66, 0.19, 43.77], [-5.66, 5.78, 43.77], [-6.66, 4.34, 41.52], [-9.56, 4.39, 41.52], [-6.66, 0.19, 39.27], [-5.66, 5.78, 39.27], [-6.66, 4.34, 37.01], [-9.56, 4.39, 37.01], [-6.66, 0.19, 34.76], [-5.66, 5.78, 34.76], [-6.59, 4.42, 32.46], [-9.46, 4.47, 32.57], [-7.04, 0.16, 30.43], [-5.43, 5.8, 30.22]], "largest_force_eV_per_A": 0.029}, "notes_on_the_results": {"warnings": ["r²SCAN inverts InSb's bands, at least with spin–orbit coupling, so its shifts are those of its p and s levels at Γ, which were told apart once beforehand. Its edges are less sure for that."]}, "run_times": ["structure search with the learned potential PET-MAD and D3 (148 atoms): 240 s on 16 vCPUs (AMD EPYC).", "r²SCAN+rVV10 potentials and edges of a bulk crystal in our DFT code, 2 runs (2 to 4 atoms): 4 to 5 s each on 16 vCPUs (AMD EPYC).", "HSE06 band edges of a bulk crystal in our DFT code, 2 runs (2 to 4 atoms): 6 to 7 s each on 16 vCPUs (AMD EPYC).", "r²SCAN+rVV10 relaxation of a slab in our DFT code, 3 runs (60 to 148 atoms): 67 to 249 s each on 16 vCPUs (AMD EPYC).", "r²SCAN+rVV10 single point of a slab in our DFT code, 3 runs (60 to 148 atoms): 38 to 275 s each on 16 vCPUs (AMD EPYC)."]}